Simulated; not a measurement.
{"title": "Diffusion of He through TiSi, as an interstitial", "series": ["He in silicides, between the sites", "Light impurities in TiSi, between the sites"], "method": "Plane-wave PAW DFT in VASP 6.6.1, in a neutral periodic cell of the ideal crystal, of fixed size, with no spin–orbit coupling. The supercells have no spin, though PBEsol tested the guest's main structures for a moment. The learned potentials PET-MAD-S 1.6 and PET-OMAD-S 1.0 proposed structures and shaped the optimiser's steps, and give none of the values. r²SCAN relaxed them with quicker settings: a coarse 2×2×2 k-mesh, a smearing of 0.2 eV, a cutoff of 400 eV, and softer PAW datasets, some with fewer semicore shells. Those also gave the guest's force constants, by central differences with the host held still. Its final energies are single points at 500 eV, with the recommended or harder datasets, on a 5×5×5 mesh in the coarse mesh's density (Harris's energy), extrapolated from a smearing of 0.1 eV to none. For those each structure was given any symmetry that it had within 0.1 Å, and stretched to those datasets' lattice, which was relaxed at 800 eV. r²SCAN+rVV10, PBEsol and RPBE gave single points at those structures on the coarse mesh, stretched to each one's own lattice (for r²SCAN+rVV10 only to first order, by the pressure), and take r²SCAN's correction for the mesh and its force constants. Each relaxed its own gases and elements.", "search": "Between them the potentials found 13 forms and tried 45 paths. r²SCAN's runs on those that could matter numbered 5 for single points, 2 for relaxations and 2 for searches for saddles. Each new saddle that converged was followed down to its ends. Twenty random cases were searched again, harder and from another seed but with the same potentials. They gave no path that was over 0.02 eV (1%) lower. The guest may push out a host atom that stays near, but the crystal has no other defect. In a real film, grain boundaries are often much faster than the lattice.", "definitions": "A migration barrier is the highest saddle of the lowest path found on which the guest can travel without end in those directions, over its lowest form. Directions are on the conventional cell's three axes. The diffusivity is a lone interstitial's, from harmonic transition-state theory for each hop found, summed over the crystal's network of them. It counts only the guest's own vibrations, and leaves out the host's, tunnelling, recrossing, expansion, melting and changes of phase. The theory fails where a barrier is under a few kT, and an error of 0.1 eV is 0.75 decades at 400 °C. The activation energy and D₀ are those of the tangent to ln D against 1/kT. The permeability is the interstitials' steady flux times a film's thickness, with 1 bar of each named gas on one side and no guest on the other. It assumes a dilute solution, surfaces in equilibrium with the gases, and that no compound of the guest forms, so under a reactive gas it's only a coefficient, to be scaled down to the guest's real activity. A relaxation volume is the defect's swelling of the crystal at a fixed shape: the rise in the cell's pressure times its volume, over the bulk modulus for an even scaling of the perfect crystal. A free crystal's can differ much where the crystal is anisotropic or its atoms shift under pressure, and a small one even in sign. The strain energy is roughly what the even swelling would release, and hasn't been taken off.", "known_errors": "We found no sound measurement for this sort of guest and host, so these values are unchecked. In tests, a still finer mesh moved barriers by up to 0.04 eV (3%) in eight cases, harder datasets at 600 eV by up to 0.01 eV (1%) in six, and a self-consistent density by as much in five. The fine mesh's own correction can be 0.2 eV (about 10%), so the path that the coarse one chose may not be quite the lowest. The cell's size wasn't tested. Relaxation volumes come from the coarse mesh, and were up to 12% off for five interstitials, and probably about 20% for copper's vacancy, though one doubtful test gave 50%. A hop that seemed to lie well under the highest had only one single point, which can miss its top.", "host": {"name": "TiSi", "structure": "FeB type", "space_group": "Pnma (62)", "r²SCAN lattice constants, Å": [6.513, 3.634, 4.994], "r²SCAN bulk modulus, under a uniform stretch with no relaxation, GPa": 155, "supercell": "96 sites, about 12 Å or more from their images", "formation energy, eV per atom": {"r²SCAN": -0.8, "r²SCAN+rVV10": -0.82, "PBEsol": -0.85, "RPBE": -0.74}, "r²SCAN mean Bader charges, e": {"Ti": 1.23, "Si": -1.23}}, "traps": "In r²SCAN, the Si vacancy binds this guest by 2.91 eV. In r²SCAN, the Ti vacancy binds this guest by 2.84 eV. Such traps lower the effective diffusivity, but not the steady permeation by interstitials.", "values": {"migration barrier along [0 1 0], eV": {"static": {"r²SCAN": 0.34, "r²SCAN+rVV10": 0.35, "PBEsol": 0.33, "RPBE": 0.31}, "with zero-point energies": {"r²SCAN": 0.35, "r²SCAN+rVV10": 0.36, "PBEsol": 0.34, "RPBE": 0.32}}, "migration barrier in all three dimensions, eV": {"static": {"r²SCAN": 1.01, "r²SCAN+rVV10": 1.04, "PBEsol": 0.99, "RPBE": 0.87}, "with zero-point energies": {"r²SCAN": 1.04, "r²SCAN+rVV10": 1.07, "PBEsol": 1.02, "RPBE": 0.9}}, "agreement": "r²SCAN, r²SCAN+rVV10, PBEsol and RPBE put the lowest static barrier from 0.31 to 0.35 eV, a spread of 12% of r²SCAN's value.", "diffusivity in the fastest direction": {"direction, in r²SCAN at 400 °C": "along [0 1 0]", "log₁₀ D, with D in m²/s": {"100 °C": {"r²SCAN": -11.8, "r²SCAN+rVV10": -11.9, "PBEsol": -11.7, "RPBE": -11.4}, "400 °C": {"r²SCAN": -9.7, "r²SCAN+rVV10": -9.7, "PBEsol": -9.6, "RPBE": -9.4}, "800 °C": {"r²SCAN": -8.7, "r²SCAN+rVV10": -8.7, "PBEsol": -8.7, "RPBE": -8.5}}, "activation energy at 400 °C, eV": {"r²SCAN": 0.35, "r²SCAN+rVV10": 0.36, "PBEsol": 0.34, "RPBE": 0.32}, "log₁₀ D₀ at 400 °C, with D₀ in m²/s": {"r²SCAN": -7.0, "r²SCAN+rVV10": -7.0, "PBEsol": -7.0, "RPBE": -7.0}}, "diffusivity in the slowest direction": {"direction, in r²SCAN at 400 °C": "along [0 0 1]", "log₁₀ D, with D in m²/s": {"100 °C": {"r²SCAN": -20.6, "r²SCAN+rVV10": -20.9, "PBEsol": -20.3, "RPBE": -18.7}, "400 °C": {"r²SCAN": -14.3, "r²SCAN+rVV10": -14.5, "PBEsol": -14.1, "RPBE": -13.3}, "800 °C": {"r²SCAN": -11.4, "r²SCAN+rVV10": -11.6, "PBEsol": -11.3, "RPBE": -10.8}}, "activation energy at 400 °C, eV": {"r²SCAN": 1.04, "r²SCAN+rVV10": 1.06, "PBEsol": 1.01, "RPBE": 0.89}, "log₁₀ D₀ at 400 °C, with D₀ in m²/s": {"r²SCAN": -6.6, "r²SCAN+rVV10": -6.6, "PBEsol": -6.6, "RPBE": -6.6}}, "log₁₀ of the permeability in the fastest direction, in atoms m⁻¹ s⁻¹": {"under He": {"100 °C": {"r²SCAN": -42.3, "r²SCAN+rVV10": -42.2, "PBEsol": -39.1, "RPBE": -42.6}, "400 °C": {"r²SCAN": -16.5, "r²SCAN+rVV10": -16.4, "PBEsol": -14.7, "RPBE": -16.6}, "800 °C": {"r²SCAN": -4.5, "r²SCAN+rVV10": -4.4, "PBEsol": -3.3, "RPBE": -4.6}}}}, "the lowest form, in r²SCAN": {"form": "The guest lies 1.8 Å from the nearest site, which is one of Ti.", "guest's nearest atoms' distances, Å": {"Ti": [1.87, 1.92, 2.32, 2.42], "Si": [2.33, 2.35]}, "guest's Bader charge, e": -0.16, "guest's Bader volume, Å³": 4.1, "quanta of the guest's vibrations, meV": [44, 57, 74], "relaxation volume, Å³": 6.2, "strain energy of the fixed cell, eV": 0.01, "atoms around the guest (x y z from it, Å)": "Ti -0.51 1.57 0.86; Ti 1.84 -0.30 -0.46; Ti -1.52 -0.31 -1.73; Si 0.98 -0.33 2.09; Si 0.38 1.58 -1.69; Ti -0.52 -2.20 0.88; Si -2.37 -0.32 0.93; Si 0.34 -2.13 -1.58; Si 0.92 -0.30 -3.03; Si -2.90 1.51 -0.53"}, "the highest saddle for travel along [0 1 0], in r²SCAN": {"on a hop in which": "the guest moves 1.81 Å", "form": "The guest lies 1.6 Å from the nearest site, which is one of Ti.", "guest's nearest atoms' distances, Å": {"Ti": [1.77, 1.77], "Si": [2.19, 2.19]}, "guest's Bader charge, e": -0.16, "guest's Bader volume, Å³": 4.1, "quanta of the guest's vibrations across the path, meV": [85, 105], "relaxation volume, Å³": 7.7, "strain energy of the fixed cell, eV": 0.02, "atoms around the guest (x y z from it, Å)": "Ti -1.28 -1.00 0.72; Ti 1.28 1.00 -0.72; Si -0.31 -0.97 -1.94; Si 0.31 0.97 1.94; Ti 2.13 -0.89 1.87; Ti -2.13 0.89 -1.87; Ti 1.15 -2.73 -0.67; Ti -1.15 2.73 0.67; Si 2.98 -0.91 -0.72; Si -2.98 0.91 0.72; Si 0.30 -2.71 1.77; Si -0.30 2.71 -1.77; Si -0.28 -0.91 3.25; Si 0.28 0.91 -3.25"}, "the highest saddle for travel in all three dimensions, in r²SCAN": {"on a hop in which": "the guest moves 3.4 Å", "form": "The guest lies 1.16 Å from the nearest site, which is one of Ti.", "guest's nearest atoms' distances, Å": {"Ti": [1.62], "Si": [2.01]}, "guest's Bader charge, e": -0.17, "guest's Bader volume, Å³": 4.0, "quanta of the guest's vibrations across the path, meV": [84, 146], "relaxation volume, Å³": 10.6, "strain energy of the fixed cell, eV": 0.04, "atoms around the guest (x y z from it, Å)": "Ti -0.35 1.47 0.58; Si 1.77 -0.87 0.38; Si -1.80 -0.83 -0.75; Ti 0.73 -0.82 -2.11; Si -1.12 1.05 -2.13; Ti -0.24 -2.63 0.41; Si 2.15 1.05 1.77; Ti 0.73 -0.77 2.90; Ti -2.54 -0.75 1.70; Si -1.13 1.06 2.89; Ti 3.01 1.04 -0.80; Si 1.64 2.92 0.34"}, "path": {"about": "These hops can be repeated without end, with any steps between forms that differ by under 0.35 Å, which are taken to have no barrier and aren't listed. Energies here are r²SCAN's with the quicker settings, which can be 0.1 eV or more off, over form A, which is the lowest. A form with no energy wasn't fully relaxed in DFT, and its shape may be a learned potential's.", "forms": {"A": {"energy, eV": 0.0, "form": "The guest lies 1.8 Å from the nearest site, which is one of Ti.", "guest's nearest atoms' distances, Å": {"Ti": [1.87, 1.92, 2.32, 2.42], "Si": [2.33, 2.35]}}}, "hops": [{"from": "A", "to": "A", "in which": "the guest moves 1.81 Å", "top, eV": 0.34}]}, "run_times": ["a perfect crystal, relaxed in r²SCAN in VASP, 4 runs (2 to 8 atoms): 74 to 1,187 s each on 32 vCPUs (AMD EPYC, Intel Xeon).", "a perfect crystal, relaxed in PBEsol in VASP, 3 runs (2 to 8 atoms): 35 to 664 s each on 32 vCPUs (AMD EPYC).", "a perfect crystal, relaxed in RPBE in VASP, 3 runs (2 to 8 atoms): 33 to 858 s each on 32 vCPUs (AMD EPYC, Intel Xeon).", "a perfect crystal, relaxed in r²SCAN+rVV10 in VASP, 3 runs (2 to 8 atoms): 77 to 810 s each on 32 vCPUs (AMD EPYC, Intel Xeon).", "a reference gas, relaxed in r²SCAN in VASP, with its vibrations (1 atoms): 48 s on 16 vCPUs (AMD EPYC).", "a reference gas, relaxed in PBEsol in VASP, with its vibrations (1 atoms): 33 s on 16 vCPUs (AMD EPYC).", "a reference gas, relaxed in RPBE in VASP, with its vibrations (1 atoms): 43 s on 16 vCPUs (AMD EPYC).", "a reference gas, relaxed in r²SCAN+rVV10 in VASP, with its vibrations (1 atoms): 65 s on 16 vCPUs (AMD EPYC).", "single points in r²SCAN and r²SCAN+rVV10 in VASP, with Bader charges by critic2, and r²SCAN's levels on the fine mesh, 4 runs (96 to 97 atoms): 2,287 to 6,379 s each on 32 vCPUs (AMD EPYC, Intel Xeon).", "a PBEsol single point in VASP, on the coarse mesh, 4 runs (96 to 97 atoms): 443 to 565 s each on 16 vCPUs (AMD EPYC, Intel Xeon).", "a RPBE single point in VASP, on the coarse mesh, 4 runs (96 to 97 atoms): 429 to 642 s each on 16 vCPUs (AMD EPYC, Intel Xeon).", "a search for forms and paths with the learned potential PET-MAD-S 1.6, which only proposes structures (97 atoms): 696 s on 8 vCPUs (AMD EPYC).", "a search for forms and paths with the learned potential PET-OMAD-S 1.0, which only proposes structures (97 atoms): 383 s on 8 vCPUs (AMD EPYC).", "the choice of the next runs, with any further paths from the learned potential PET-MAD-S 1.6, 3 runs: 1 s each on 4 vCPUs (AMD EPYC, Intel Xeon).", "a r²SCAN single point in VASP, to screen a proposed structure, 5 runs (97 atoms): 387 to 769 s each on 16 vCPUs (AMD EPYC).", "a r²SCAN relaxation in VASP, with the guest's force constants, 2 runs (97 atoms): 1,273 to 2,465 s each on 32 vCPUs (AMD EPYC, Intel Xeon).", "a r²SCAN search for a saddle in VASP, with the guest's force constants and a descent to its ends, 2 runs (97 atoms): 1,748 to 5,246 s each on 32 vCPUs (AMD EPYC, Intel Xeon).", "PBEsol single points in VASP, with and without spin, 2 runs (97 atoms): 1,133 to 1,487 s each on 16 vCPUs (AMD EPYC, Intel Xeon)."]}